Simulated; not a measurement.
{"formula": "Y4GeBi2", "space_group": "I-42d", "property": "orbital make-up of the electronic states", "method": {"name": "r²SCAN+rVV10, with Löwdin's projections of the states", "program": "our DFT code", "known_error": "In our tests on 61 crystals, our DFT code and VASP agreed within 0.05 eV on a centre and 1 point on a share nine times in ten, but another choice of orbitals often changes a share by 10 to 60% of itself, and typically moves a centre by 0.1 eV, or by 0.3 for an early metal's d and 0.7 for a metal's p."}, "notes": ["Our DFT code projects the states on free atoms' orbitals, made orthogonal by Löwdin's method, and our own script averages over energy, so counts and shares are approximate.", "A shell's centre is the mean energy of the middle 80% of its filled states, over all its element's atoms, and its marks are the means around their 10% and 90% points. Its count includes its share of the bonds, so a formally empty shell has one too.", "Energies are from the Fermi level, and states are counted down to −17 eV. A shell may have gaps between its marks, so its centre is a mean and needn't be a level. Weight in a distant band can pull a mark far out, and the centre too.", "Densities of states are of both spins, and are converged to about 5%, except beside narrow peaks and in dips. Those at the Fermi level are averaged over about 0.1 eV, so beside a steep edge they take in its tail.", "The rest of the states lies in shells that aren't named, such as most elements' outer s, or in no orbital, as between the atoms. Most metals' empty p shells aren't projected on, so their neighbours' counts and shares take in part of that weight.", "The d shell of Y is wide enough to take in part of the neighbours' states, so its weight in the filled states and at the Fermi level can be too high.", "These states are calculated without spin–orbit coupling, which would split Bi 6p.", "The remaining notes are on the crystal's structure and ground state.", "r²SCAN+rVV10 can give a metal moments that are too large, or that the real one lacks, and can choose the wrong order."], "structure": {"cell": {"a": 9.067, "c": 9.438}, "sites": [["Y", "16e", 0.0703, 0.1934, 0.2949], ["Ge", "4a", 0, 0, 0], ["Bi", "8d", 0.3876, 0.25, 0.125]], "relaxed_in": "r²SCAN+rVV10", "starting_structure": "a guess, made by putting other elements into a structure that a learned potential had relaxed, and scaling its cell"}, "values": {"filled_shells": {"Y 4d": {"electrons_per_atom": 2.1, "centre_eV": -2.25, "lower_mark_eV": null, "upper_mark_eV": -0.3}, "Ge 4s": {"electrons_per_atom": 1.4, "centre_eV": -8.49, "lower_mark_eV": -8.6, "upper_mark_eV": -7.4}, "Ge 4p": {"electrons_per_atom": 3.2, "centre_eV": -2.17, "lower_mark_eV": -3.8, "upper_mark_eV": -1.4}, "Bi 6s": {"electrons_per_atom": 1.6, "centre_eV": -11.44, "lower_mark_eV": -11.8, "upper_mark_eV": -10.5}, "Bi 6p": {"electrons_per_atom": 3.8, "centre_eV": -2.99, "lower_mark_eV": -4.4, "upper_mark_eV": -1.6}}, "states_at_the_fermi_level_per_eV_per_atom": 0.35, "mean_states_per_eV_per_atom_in_ranges_from_the_fermi_level": {"−1.5 to 0 eV": 0.33, "−0.3 to 0 eV": 0.39, "0 to 0.3 eV": 0.63, "0 to 1.5 eV": 0.7}, "shares_at_the_fermi_level_percent": {"Y 4d": 83, "Bi 6p": 5, "Ge 4p": 3, "the rest": 7}, "states_at_the_fermi_level_per_eV_per_atom_of_its_element": {"Y 4d": 0.51, "Ge 4s": 0.003, "Ge 4p": 0.079, "Bi 6s": 0.006, "Bi 6p": 0.065}}, "ground_state": {"method": "r²SCAN+rVV10", "program": "our DFT code", "energy_above_hull_meV_per_atom": 49, "magnetic_order": "ferromagnetic"}, "notes_on_the_results": {"notes": ["Part of Y 4d lies far down, among the s bands, which pull its lower mark down to −7.0 eV, so that isn't given as a value.", "Within 1.5 eV of the Fermi level the density of states, per eV and atom and averaged over about 0.1 eV, is highest (0.88) at +0.30 eV. Within 1.5 eV of the Fermi level it is lowest (0.060) at −0.85 eV."]}, "run_times": {"this_property": ["Our DFT code, r²SCAN+rVV10 single point with density of states (14 atoms, 6×6×6 k-mesh, 10×10×10 k-mesh for the density of states, spin-polarised): 2.5 min on 16 vCPUs (AMD EPYC)."]}}